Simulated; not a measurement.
{"material": "Pnna BiTaO₄(010) on I-42m Zr₃GeO₈(101)", "family": "junctions of semiconductors and insulators", "design": {"substrate": "Zr3GeO8", "film": "BiTaO4", "fit": 1}, "method": "One abrupt interface between two stoichiometric slabs in vacuum, at 0 K, with the film strained to the substrate. Indices are on the axes of each space group's standard setting. Each crystal was relaxed beforehand in r²SCAN+rVV10 in VASP. The learned potential PET-MAD ranked its faces and endings, and with D3 chose the arrangement, and but for magnetic metals and some other magnets set the film's thinning and inner displacements and each slab's far face, which DFT holds as they are. r²SCAN+rVV10 in our DFT code (PAW, 480 eV, dipole correction) relaxed up to 6 Å on each side of the interface, and the same atoms of each slab alone, for up to three pairs of endings. The values are those of the pair with the highest work of separation less the cost of its two cuts, which is the potential's less what the bare slabs gain in DFT. Band edges are those of the unstrained bulk crystals in HSE06, plus any spin–orbit shift from r²SCAN in VASP, lined up by the atoms' potentials in each slab's middle, and followed to the interface along any field there.", "check_against_measurements": {"summary": "The valence offsets were compared with published measurements on 103 pairs, whatever face was measured, and the conduction offsets on 40, many of them derived from measured gaps. They were 0.91 and 0.93 eV off (root mean square). Half of the valence offsets were within 0.38 eV, but 19 missed by over 1 eV, and the worst by 3.9 eV. Sorted afterwards, those with a face that is said to be made neutral by a partly filled plane, or with a warning of a field, did no better than predicting no change, and those with a gap of over 6 eV were about 1.2 eV off. The work and the dipole are unchecked. About a fifth of the library was added after this comparison: most of its magnets, ordered alloys and semimetals, every crystal of over 24 atoms, and those with Pr, Nd or a noble gas.", "properties": {"valence offset": {"bar": "missed, with a mean error in a change of 0.92 eV, against a bar of 0.35 and 1.76 for predicting no change", "least_change_taken_as_resolved": "0.95 eV"}, "conduction offset": {"bar": "missed, with a mean error in a change of 0.70 eV, against a bar of 0.35 and 1.42 for predicting no change", "least_change_taken_as_resolved": "0.95 eV"}}}, "known_limit": "Our DFT code often warns that a k-mesh, which is shifted off Γ, lacks the crystal's symmetry. For 107 bulk crystals with that warning, the HSE06 gaps were within 0.1 eV of VASP's. Its effect on the slabs is untested.", "warnings": ["Nothing tests how far the two crystals would react in time, or whether this interface could be grown. Other faces, endings or oxygen contents can give very different values."], "caution": "Some of these results are doubtful; see the notes after them.", "substrate": {"formula": "Zr3GeO8", "space_group": "I-42m", "lattice_lengths_A": [5.009, 5.009, 10.454], "face": "(101)", "cells_in_the_ending": 1, "outer_planes_before_relaxing": "ZrO, O₂ at 0.8 Å, Ge at 1.4 Å, O₂ at 2.0 Å", "on_the_relaxed_bare_face": "each element's outermost atom lies at a depth of 0.0 Å for O, 0.6 Å for Zr and 1.2 Å for Ge", "hse06_gap_eV": 5.72, "r2scan_rvv10_gap_without_spin_orbit_coupling_eV": 4.58, "spin_orbit_coupling_included": true, "bare_ionisation_energy_eV": 7.28, "bare_electron_affinity_eV": 1.57}, "film": {"formula": "BiTaO4", "space_group": "Pnna", "lattice_lengths_A": [5.634, 11.756, 4.963], "face": "(010)", "cells_in_the_ending": 1, "outer_planes_before_relaxing": "Bi, O₂ at 1.1 Å, O₂ at 2.3 Å, Ta₂ at 2.9 Å (the cut goes through a plane of Bi₂, and leaves it partly filled, with Bi)", "on_the_relaxed_bare_face": "each element's outermost atom lies at a depth of 0.0 Å for Bi, 0.5 Å for O and 2.2 Å for Ta", "note": "The lattice lengths are the unstrained crystal's, and the bare levels the strained film's.", "hse06_gap_eV": 4.21, "r2scan_rvv10_gap_without_spin_orbit_coupling_eV": 3.47, "spin_orbit_coupling_included": true, "bare_ionisation_energy_eV": 5.99, "bare_electron_affinity_eV": 1.77}, "fit": "2 cells of BiTaO₄(010) on 2 of Zr₃GeO₈(101), with [001] along [010], in 58.1 Å² and 192 atoms; the film is strained by +2.9% and +0.9% in the plane and −1.3% along its normal", "values": {"valence_offset_eV": 0.61, "conduction_offset_eV": -0.89, "work_of_separation_J_per_m2": 1.29, "shortest_distance_across_A": 2.05, "interface_dipole_eV": -0.69, "alignment": "straddling (type I), with the lower conduction edge in BiTaO₄ and the higher valence edge in BiTaO₄"}, "standard_errors": {}, "definitions": {"valence_offset_eV": "The film's valence edge less the substrate's.", "conduction_offset_eV": "The film's conduction edge less the substrate's.", "work_of_separation_J_per_m2": "The energy to part the interface into two relaxed slabs, with the film still strained.", "shortest_distance_across_A": "The shortest distance between an atom of the substrate and one of the film.", "interface_dipole_eV": "How far joining raises the film's levels against the substrate's, from where a common vacuum level puts them."}, "search": ["the learned potential PET-MAD, with D3's dispersion, relaxed 96 placings of 3 pairs of endings, and has a work of separation of 1.32 J/m² for this one", "Zr₃GeO₈ ends, before relaxing and in one cell of its face, in ZrO, O₂ at 0.8 Å, Ge at 1.4 Å, O₂ at 2.0 Å", "BiTaO₄ ends, before relaxing and in one cell of its face, in Bi, O₂ at 1.1 Å, O₂ at 2.3 Å, Ta₂ at 2.9 Å (the cut goes through a plane of Bi₂, and leaves it partly filled, with Bi)"], "other_endings": ["in the same DFT with Zr₃GeO₈ ending in O, ZrO at 0.6 Å, ZrO at 1.5 Å, O at 1.8 Å (the cut goes through a plane of O₂, and leaves it partly filled, with O), which ranks 0.20 J/m² behind: valence offset +0.38 eV, conduction offset −1.12 eV, dipole −1.04 eV and work of separation 1.27 J/m², with a bare ionisation energy of 7.40 eV for Zr₃GeO₈ and O–Zr nearest across (its joined cell's furthest atom, of Bi, moved 1.24 Å; less sure, for a rearranged joined cell)", "in the same DFT with Zr₃GeO₈ ending in ZrO, O at 0.3 Å, ZrO at 1.2 Å, O₂ at 1.8 Å, which ranks 0.24 J/m² behind: valence offset +0.60 eV, conduction offset −0.90 eV, dipole −0.86 eV and work of separation 1.06 J/m², with a bare ionisation energy of 7.44 eV for Zr₃GeO₈ and O–Zr nearest across (its joined cell's furthest atom, of Bi, moved 1.05 Å)"], "bonding": "shortest distance across 2.05 Å (O–Zr, the film's atom first); contacts within 1.17 times their covalent radii and 0.7 Å of both atoms' shortest: O–Zr 3.4 per nm² at 2.05–2.09 Å, Bi–O 3.4 per nm² at 2.18–2.43 Å", "structure": {"cell_A": [[5.009, 0.0, 0.0], [0.0, 11.592, 0.0], [0.0, 0.0, 56.0]], "symbols": "O Zr O O Zr O O Ge O O Zr O O Zr O O Zr O O Ge O O Zr O O Zr O O Zr O O Ge O O Zr O O Zr O O Zr O O Ge O O Zr O O Zr O O Zr O O Ge O O Zr O O Zr O O Zr O O Ge O O Zr O O Zr O O Zr O O Ge O O Zr O O Zr O O Zr O O Ge O O Zr O Bi O O O O Ta Ta O O O O Bi Bi O O O O Ta Ta O O O O Bi Bi O O O O Ta Ta O O O O Bi Bi O O O O Ta Ta O O O O Bi Bi O O O O Ta Ta O O O O Bi Bi O O O O Ta Ta O O O O Bi Bi O O O O Ta Ta O O O O Bi Bi O O O O Ta Ta O O O O Bi", "substrate_atoms": 96, "positions_from_the_learned_potential_A": [[1.46, 1.52, 7.54], [0.29, 3.01, 8.2], [0.95, 4.84, 7.87], [3.69, 4.41, 8.88], [2.46, 0.46, 8.91], [4.07, 1.76, 9.37], [1.43, 2.84, 9.83], [2.61, 4.14, 10.23], [1.48, 5.36, 10.79], [1.53, 0.38, 10.8], [5.0, 1.65, 11.31], [3.62, 3.61, 11.56], [0.96, 3.16, 12.34], [0.01, 5.1, 12.46], [3.49, 1.23, 12.62], [1.07, 0.77, 13.34], [2.5, 2.74, 13.58], [4.02, 4.03, 14.06], [1.44, 4.87, 14.15], [0.0, 0.39, 14.71], [3.94, 1.69, 15.27], [1.52, 2.54, 15.36], [0.0, 3.82, 15.84], [1.07, 0.0, 16.08], [0.99, 5.34, 16.8], [2.5, 1.47, 16.97], [3.49, 3.39, 17.14], [1.07, 2.93, 17.86], [2.5, 4.91, 18.1], [1.52, 0.39, 18.58], [3.94, 1.24, 18.67], [0.0, 2.55, 19.23], [3.96, 3.86, 19.8], [1.52, 4.74, 19.93], [2.51, 0.22, 20.36], [1.13, 2.15, 20.52], [3.52, 1.73, 21.38], [2.5, 3.65, 21.47], [3.5, 5.54, 21.71], [1.11, 5.12, 22.5], [0.04, 1.22, 22.66], [1.47, 2.59, 22.96], [3.87, 3.5, 23.44], [0.16, 4.65, 23.92], [1.68, 0.39, 24.31], [4.15, 1.05, 24.41], [2.6, 2.31, 24.7], [1.32, 4.03, 25.08], [3.97, 7.32, 7.54], [2.79, 8.81, 8.2], [3.45, 10.64, 7.87], [1.18, 10.21, 8.88], [4.97, 6.25, 8.91], [1.57, 7.55, 9.37], [3.94, 8.64, 9.83], [0.1, 9.93, 10.23], [3.98, 11.16, 10.79], [4.03, 6.18, 10.8], [2.49, 7.44, 11.31], [1.12, 9.4, 11.56], [3.47, 8.96, 12.34], [2.52, 10.9, 12.46], [0.98, 7.02, 12.62], [3.57, 6.56, 13.34], [0.0, 8.54, 13.58], [1.52, 9.82, 14.06], [3.94, 10.67, 14.15], [2.5, 6.18, 14.71], [1.44, 7.49, 15.27], [4.02, 8.34, 15.36], [2.5, 9.62, 15.84], [3.57, 5.8, 16.08], [3.49, 11.14, 16.8], [0.0, 7.26, 16.97], [0.99, 9.19, 17.14], [3.57, 8.73, 17.86], [0.0, 10.7, 18.1], [4.02, 6.19, 18.58], [1.44, 7.04, 18.67], [2.5, 8.35, 19.23], [1.44, 9.64, 19.81], [4.03, 10.52, 19.88], [4.97, 6.02, 20.37], [3.63, 7.94, 20.53], [1.01, 7.51, 21.39], [4.97, 9.4, 21.48], [1.0, 11.32, 21.69], [3.51, 10.81, 22.31], [2.41, 6.95, 22.74], [3.92, 8.24, 23.04], [1.12, 9.34, 23.38], [2.41, 10.52, 23.65], [4.14, 6.06, 24.4], [1.58, 7.09, 24.64], [4.82, 8.11, 24.86], [3.39, 9.81, 24.95], [0.86, 8.91, 48.46], [4.15, 9.79, 47.77], [0.1, 7.07, 47.91], [1.95, 5.37, 46.65], [1.87, 8.46, 46.66], [0.71, 6.64, 46.12], [3.32, 9.66, 46.03], [4.43, 5.42, 45.41], [4.42, 8.27, 45.41], [2.45, 9.93, 44.25], [1.54, 7.06, 44.35], [0.85, 8.99, 43.18], [3.07, 6.09, 43.17], [1.51, 5.13, 42.05], [2.42, 8.04, 42.05], [4.5, 9.61, 40.9], [4.42, 6.71, 40.91], [3.21, 8.4, 40.27], [0.71, 5.5, 40.27], [1.93, 9.62, 39.64], [1.99, 6.72, 39.65], [4.92, 5.13, 38.5], [4.01, 8.03, 38.5], [0.56, 8.98, 37.38], [3.36, 6.08, 37.37], [4.01, 9.94, 36.25], [4.92, 7.04, 36.25], [2.01, 5.47, 35.11], [1.92, 8.36, 35.1], [0.71, 6.68, 34.47], [3.21, 9.57, 34.47], [4.44, 5.45, 33.84], [4.49, 8.34, 33.84], [2.42, 9.94, 32.7], [1.5, 7.05, 32.7], [0.85, 8.99, 31.57], [3.07, 6.09, 31.57], [1.41, 5.17, 30.57], [2.45, 8.12, 30.4], [4.79, 9.34, 29.24], [4.34, 6.62, 29.39], [3.34, 8.24, 28.63], [0.57, 5.33, 28.71], [2.41, 9.84, 28.1], [1.87, 6.76, 28.14], [4.78, 5.17, 27.05], [3.95, 7.79, 26.73], [2.76, 5.69, 26.35], [0.86, 3.11, 48.46], [4.15, 4.0, 47.77], [0.1, 1.27, 47.91], [1.95, 11.16, 46.65], [1.87, 2.66, 46.66], [0.71, 0.85, 46.12], [3.32, 3.86, 46.03], [4.43, 11.22, 45.41], [4.42, 2.47, 45.41], [2.45, 4.14, 44.25], [1.54, 1.26, 44.35], [0.85, 3.2, 43.18], [3.07, 0.3, 43.17], [1.51, 10.93, 42.05], [2.42, 2.24, 42.05], [4.5, 3.82, 40.9], [4.42, 0.92, 40.91], [3.21, 2.6, 40.27], [0.71, 11.29, 40.27], [1.93, 3.82, 39.64], [1.99, 0.93, 39.65], [4.92, 10.93, 38.5], [4.01, 2.23, 38.5], [0.56, 3.19, 37.38], [3.36, 0.28, 37.37], [4.01, 4.14, 36.25], [4.92, 1.24, 36.25], [2.01, 11.26, 35.11], [1.92, 2.57, 35.1], [0.71, 0.88, 34.47], [3.21, 3.78, 34.47], [4.44, 11.24, 33.84], [4.49, 2.55, 33.84], [2.42, 4.15, 32.7], [1.5, 1.25, 32.7], [0.85, 3.2, 31.57], [3.07, 0.3, 31.57], [1.44, 10.98, 30.51], [2.45, 2.28, 30.42], [4.64, 3.58, 29.25], [4.25, 0.68, 28.92], [3.14, 2.54, 28.57], [0.74, 11.13, 28.66], [2.11, 4.07, 28.19], [1.8, 1.02, 28.2], [0.29, 10.59, 26.84], [3.34, 2.4, 26.62], [3.34, 11.3, 26.54]], "relaxed_positions_A": [[1.46, 1.52, 7.54], [0.29, 3.01, 8.2], [0.95, 4.84, 7.87], [3.69, 4.41, 8.88], [2.46, 0.46, 8.91], [4.07, 1.76, 9.37], [1.43, 2.84, 9.83], [2.61, 4.14, 10.23], [1.48, 5.36, 10.79], [1.53, 0.38, 10.8], [5.0, 1.65, 11.31], [3.62, 3.61, 11.56], [0.96, 3.16, 12.34], [0.01, 5.1, 12.46], [3.49, 1.23, 12.62], [1.07, 0.77, 13.34], [2.5, 2.74, 13.58], [4.02, 4.03, 14.06], [1.44, 4.87, 14.15], [0.0, 0.39, 14.71], [3.94, 1.69, 15.27], [1.52, 2.54, 15.36], [0.0, 3.82, 15.84], [1.07, 0.0, 16.08], [0.99, 5.34, 16.8], [2.5, 1.47, 16.97], [3.49, 3.39, 17.14], [1.07, 2.93, 17.86], [2.5, 4.91, 18.1], [1.52, 0.39, 18.58], [3.94, 1.24, 18.67], [0.0, 2.55, 19.23], [3.95, 3.86, 19.79], [1.51, 4.74, 19.91], [2.51, 0.23, 20.36], [1.14, 2.15, 20.51], [3.53, 1.73, 21.38], [2.49, 3.65, 21.47], [3.49, 5.54, 21.7], [1.09, 5.12, 22.49], [0.03, 1.21, 22.68], [1.46, 2.59, 22.95], [3.86, 3.5, 23.44], [0.14, 4.65, 23.92], [1.65, 0.4, 24.29], [4.13, 1.04, 24.4], [2.57, 2.31, 24.7], [1.29, 4.01, 25.07], [3.97, 7.32, 7.54], [2.79, 8.81, 8.2], [3.45, 10.64, 7.87], [1.18, 10.21, 8.88], [4.97, 6.25, 8.91], [1.57, 7.55, 9.37], [3.94, 8.64, 9.83], [0.1, 9.93, 10.23], [3.98, 11.16, 10.79], [4.03, 6.18, 10.8], [2.49, 7.44, 11.31], [1.12, 9.4, 11.56], [3.47, 8.96, 12.34], [2.52, 10.9, 12.46], [0.98, 7.02, 12.62], [3.57, 6.56, 13.34], [0.0, 8.54, 13.58], [1.52, 9.82, 14.06], [3.94, 10.67, 14.15], [2.5, 6.18, 14.71], [1.44, 7.49, 15.27], [4.02, 8.34, 15.36], [2.5, 9.62, 15.84], [3.57, 5.8, 16.08], [3.49, 11.14, 16.8], [0.0, 7.26, 16.97], [0.99, 9.19, 17.14], [3.57, 8.73, 17.86], [0.0, 10.7, 18.1], [4.02, 6.19, 18.58], [1.44, 7.04, 18.67], [2.5, 8.35, 19.23], [1.43, 9.64, 19.8], [4.02, 10.52, 19.87], [4.97, 6.02, 20.38], [3.63, 7.94, 20.53], [1.02, 7.51, 21.38], [4.96, 9.4, 21.48], [0.99, 11.32, 21.68], [3.5, 10.81, 22.3], [2.41, 6.96, 22.74], [3.92, 8.25, 23.04], [1.13, 9.34, 23.37], [2.4, 10.52, 23.65], [4.14, 6.07, 24.4], [1.58, 7.1, 24.62], [4.82, 8.12, 24.87], [3.38, 9.81, 24.95], [0.85, 8.91, 48.47], [4.15, 9.79, 47.79], [0.1, 7.07, 47.92], [1.95, 5.37, 46.66], [1.87, 8.46, 46.67], [0.71, 6.64, 46.13], [3.32, 9.66, 46.04], [4.43, 5.42, 45.43], [4.42, 8.27, 45.42], [2.45, 9.93, 44.26], [1.54, 7.06, 44.37], [0.85, 8.99, 43.19], [3.07, 6.1, 43.18], [1.51, 5.13, 42.06], [2.42, 8.04, 42.06], [4.5, 9.62, 40.92], [4.42, 6.71, 40.92], [3.21, 8.4, 40.29], [0.71, 5.5, 40.29], [1.92, 9.62, 39.65], [1.99, 6.73, 39.66], [4.92, 5.13, 38.51], [4.01, 8.03, 38.51], [0.56, 8.98, 37.39], [3.36, 6.08, 37.38], [4.01, 9.94, 36.26], [4.92, 7.04, 36.26], [2.01, 5.47, 35.12], [1.91, 8.37, 35.12], [0.71, 6.68, 34.49], [3.21, 9.57, 34.48], [4.44, 5.45, 33.85], [4.49, 8.35, 33.85], [2.42, 9.94, 32.71], [1.5, 7.05, 32.71], [0.85, 8.99, 31.59], [3.07, 6.1, 31.58], [1.39, 5.17, 30.59], [2.46, 8.12, 30.42], [4.79, 9.34, 29.24], [4.34, 6.62, 29.39], [3.33, 8.23, 28.64], [0.57, 5.32, 28.73], [2.41, 9.83, 28.09], [1.89, 6.75, 28.16], [4.8, 5.18, 27.06], [3.94, 7.79, 26.73], [2.78, 5.69, 26.37], [0.85, 3.11, 48.47], [4.15, 4.0, 47.79], [0.1, 1.27, 47.92], [1.95, 11.16, 46.66], [1.87, 2.66, 46.67], [0.71, 0.85, 46.13], [3.32, 3.87, 46.04], [4.43, 11.22, 45.43], [4.42, 2.47, 45.42], [2.45, 4.14, 44.26], [1.54, 1.26, 44.37], [0.85, 3.2, 43.19], [3.07, 0.3, 43.18], [1.51, 10.93, 42.06], [2.42, 2.24, 42.06], [4.5, 3.82, 40.92], [4.42, 0.92, 40.92], [3.21, 2.6, 40.29], [0.71, 11.3, 40.29], [1.92, 3.82, 39.65], [1.99, 0.93, 39.66], [4.92, 10.93, 38.51], [4.01, 2.23, 38.51], [0.56, 3.19, 37.39], [3.36, 0.28, 37.38], [4.01, 4.14, 36.26], [4.92, 1.24, 36.26], [2.01, 11.26, 35.12], [1.91, 2.57, 35.12], [0.71, 0.88, 34.49], [3.21, 3.78, 34.48], [4.44, 11.24, 33.85], [4.49, 2.55, 33.85], [2.42, 4.15, 32.71], [1.5, 1.25, 32.71], [0.85, 3.2, 31.59], [3.07, 0.3, 31.58], [1.44, 10.97, 30.51], [2.47, 2.27, 30.44], [4.65, 3.57, 29.25], [4.27, 0.67, 28.88], [3.14, 2.53, 28.57], [0.76, 11.1, 28.66], [2.13, 4.08, 28.22], [1.81, 1.01, 28.22], [0.31, 10.58, 26.83], [3.32, 2.42, 26.61], [3.37, 11.3, 26.54]], "largest_force_eV_per_A": 0.013}, "notes_on_the_results": {"warnings": ["BiTaO₄'s bare levels, and so the dipole, are those of its partly filled plane, and may be far from a real surface's. So may the line-up, where the crystals hardly bond."]}, "run_times": ["structure search with the learned potential PET-MAD and D3 (192 atoms): 769 s on 16 vCPUs (AMD EPYC).", "r²SCAN+rVV10 potentials and edges of a bulk crystal in our DFT code, 2 runs (12 to 24 atoms): 6 to 9 s each on 16 vCPUs (AMD EPYC, Intel Xeon).", "HSE06 band edges of a bulk crystal in our DFT code (12 atoms): 13 s on 16 vCPUs (AMD EPYC).", "HSE06 band edges of a bulk crystal in our DFT code (24 atoms): 16 s on 60 vCPUs (AMD EPYC).", "r²SCAN+rVV10 relaxation of a slab in our DFT code, 7 runs (96 to 192 atoms): 66 to 803 s each on 16 vCPUs (AMD EPYC, Intel Xeon).", "r²SCAN+rVV10 single point of a slab in our DFT code, 7 runs (96 to 192 atoms): 36 to 377 s each on 16 vCPUs (AMD EPYC, Intel Xeon)."]}